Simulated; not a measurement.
{"formula": "Nb2SiS10", "space_group": "P2_12_12", "property": "effective masses", "method": {"name": "r²SCAN+rVV10 without spin–orbit coupling or phonons, as the bare bands' conductivity masses, averaged over each edge's carriers at 300 K", "program": "The DFT code and BoltzTraP2 26.3.1"}, "notes": ["The layers lie in the ab plane.", "A carrier's mass is the harmonic mean over directions.", "The distance to the next band is the least at one k-point, among the states within 0.1 eV of the edge.", "The moments are held in their order, which a real crystal may have lost at 300 K. Another order, even of nearly the same energy, can halve or double a heavy mass.", "Coordinates of k are in the reciprocal axes of the conventional cell.", "The remaining notes are on the crystal's structure and ground state.", "r²SCAN+rVV10 can choose the wrong magnetic order, or give one to a crystal that really has none."], "caution": "Some of these results are doubtful; see the notes after them.", "values": {"electron_mass_mₑ": 9.1, "electron_masses_by_direction_mₑ": {"along a": 6.6, "along b": 6.9, "along c": 33}, "electron_mass_within_layers_mₑ": 6.7, "electron_density_of_states_mass_mₑ": 8.2, "effective_density_of_conduction_states_at_300_K_per_cm3": 5.9e+20, "conduction_bottom_at": "zone-boundary point k = (0.5, 0, 0.5)", "distance_to_the_next_conduction_band_of_its_spin_eV": 0.01, "hole_mass_mₑ": 5.1, "hole_masses_by_direction_mₑ": {"along a": 2.2, "along c": 14, "along b": 16}, "hole_mass_within_layers_mₑ": 3.9, "hole_density_of_states_mass_mₑ": 5.0, "effective_density_of_valence_states_at_300_K_per_cm3": 2.8e+20, "valence_top_at": "zone-boundary point k = (0.5, 0.5, 0)", "distance_to_the_next_valence_band_of_its_spin_eV": 0.03}, "structure": {"cell": {"a": 13.152, "b": 13.803, "c": 7.051}, "sites": [["Nb", "4c", 0.0779, 0.2424, 0.4249], ["Nb", "4c", 0.2016, 0.7488, 0.4278], ["Si", "4c", 0.0587, 0.6539, 0.1054], ["S", "4c", 0.0581, 0.6211, 0.4027], ["S", "4c", 0.0628, 0.818, 0.65], ["S", "4c", 0.066, 0.8805, 0.3854], ["S", "4c", 0.0726, 0.5304, 0.9256], ["S", "4c", 0.071, 0.2618, 0.0671], ["S", "4c", 0.1507, 0.3513, 0.6747], ["S", "4c", 0.1728, 0.1106, 0.5929], ["S", "4c", 0.194, 0.7308, 0.0685], ["S", "4c", 0.2018, 0.3803, 0.4057], ["S", "4c", 0.2255, 0.1368, 0.3234]], "relaxed_in": "r²SCAN+rVV10", "starting_structure": "a guess, made by putting other elements into another crystal's structure, and relaxing or resizing it with learned potentials"}, "ground_state": {"method": "r²SCAN+rVV10", "program": "dft", "energy_above_hull_meV_per_atom": 27, "magnetic_order": "antiferromagnetic"}, "notes_on_the_results": {"notes": ["The gap of these bands, 0.59 eV, is well under HSE06's, 1.14, but HSE06 can overstate the gaps of such compounds, so either may be the nearer.", "The real crystal may be a metal, without these band edges.", "The remaining notes are on the crystal's structure and ground state.", "Where a spin is spread over several atoms, as here, the gap in r²SCAN+rVV10 was typically about half of HSE06's in our tests."], "on_the_method": {"known_error": "We have no test on magnets or on bands as narrow as its electrons' and holes', whose masses depend strongly on the functional, and whose real carriers often hop as small polarons."}}, "run_times": {"this_property": ["r²SCAN+rVV10 single point with band energies, 8 runs (52 atoms, 32 k-points, spin-polarised): from 74 s (bands at 1 k-point) to 8.6 min (bands at 160 k-points) on 16 vCPUs (AMD EPYC), summing to 49 min.", "BoltzTraP2, band interpolation and Boltzmann transport (52 atoms, 16 bands, 389 irreducible k-points): 4 s on 4 vCPUs (AMD EPYC).", "Together these used 13 vCPU-hours."]}}